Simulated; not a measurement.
{"formula": "RuV3S6", "space_group": "P6_322", "property": "Bader charges", "method": {"name": "r²SCAN, with Bader's analysis of the density", "program": "our DFT code", "known_error": "In our tests on over 100 crystals, our DFT code's and VASP's mean charges of an element differed by 0.01 e in the median, and by about 0.3 e at most, in perchlorates, where our DFT code's match a calculation with all the electrons."}, "notes": ["A Bader charge is not an oxidation state: in a salt it's usually smaller, and in an alloy it also counts how the atoms share the space.", "Our own script averages the atoms' charges, and gives any maximum of the density on a bond between two like atoms of a non-metal or metalloid to those atoms.", "Electrons between the atoms, as in an electride, count as an atom's unless the density has a maximum there.", "The remaining notes are on the crystal's structure and ground state.", "Without a U, r²SCAN can turn an insulating sulfide or selenide with moments into a metal, as r²SCAN did GaV₄S₈ in our tests, though most such metals had no gap in HSE06 either.", "r²SCAN can give a metal moments that are too large, or that the real one lacks, and can choose the wrong order."], "caution": "The crystal's structure or ground state is in some doubt; see the notes after the results.", "structure": {"cell": {"a": 5.585, "c": 11.707}, "sites": [["Ru", "2c", "1/3", "2/3", 0.25], ["V", "2a", 0, 0, 0], ["V", "4f", "1/3", "2/3", 0.5018], ["S", "12i", 0.0028, 0.3355, 0.3757]], "relaxed_in": "r²SCAN", "starting_structure": "a guess, made by putting other elements into a known structure and scaling its cell"}, "values": {"mean_charges_e": {"Ru": 0.72, "V": 1.43, "S": -0.83}, "mean_basin_volumes_Å3": {"Ru": 13.7, "V": 9.2, "S": 19.5}}, "ground_state": {"method": "r²SCAN", "program": "our DFT code", "energy_above_hull_meV_per_atom": 118, "magnetic_order": "antiferromagnetic", "kind_of_order_is_decided_in_this_method": false}, "notes_on_the_results": {"notes": ["The remaining notes are on the crystal's structure and ground state.", "The magnetic order is undecided, since the lowest states are too close to rank with confidence.", "In its magnetic order, a distortion shifts atoms by up to 0.02 Å, which is averaged out in the structure that is given."]}, "run_times": {"this_property": ["Our DFT code, r²SCAN single point with Bader charges (20 atoms, 500 k-points, spin-polarised): 3.9 min on 16 vCPUs (Intel Xeon)."]}}